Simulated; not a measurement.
{"formula": "Ce3NiSiS7", "space_group": "P6_3", "property": "Bader charges", "method": {"name": "r²SCAN, with Bader's analysis of the density", "program": "our DFT code", "known_error": "In our tests on over 100 crystals, our DFT code's and VASP's mean charges of an element differed by 0.01 e in the median, and by about 0.3 e at most, in perchlorates, where our DFT code's match a calculation with all the electrons."}, "notes": ["Sites are numbered by element in the order of the structure's list, and are given only where an element's atoms differ by 0.05 e or more.", "A Bader charge is not an oxidation state: in a salt it's usually smaller, and in an alloy it also counts how the atoms share the space.", "Our own script averages the atoms' charges, and gives any maximum of the density on a bond between two like atoms of a non-metal or metalloid to those atoms.", "Electrons between the atoms, as in an electride, count as an atom's unless the density has a maximum there.", "The remaining notes are on the crystal's structure and ground state.", "r²SCAN leaves the 4f electron of trivalent Ce at the Fermi level, which can make an insulator a metal. A partly filled 4f shell has several states in r²SCAN, and a calculation can end in one that is up to 0.1 eV per atom above the lowest.", "Without a U, r²SCAN can turn an insulating sulfide or selenide with moments into a metal, as r²SCAN did GaV₄S₈ in our tests, though most such metals had no gap in HSE06 either.", "r²SCAN can give a metal moments that are too large, or that the real one lacks, and can choose the wrong order."], "caution": "The crystal's structure or ground state is in some doubt; see the notes after the results.", "structure": {"cell": {"a": 10.206, "c": 5.761}, "sites": [["Ce", "6c", 0.1228, 0.3542, 0], ["Ni", "2a", 0, 0, 0.4806], ["Si", "2b", "1/3", "2/3", 0.5867], ["S", "2b", "1/3", "2/3", 0.2229], ["S", "6c", 0.0844, 0.2453, 0.4875], ["S", "6c", 0.1131, 0.5884, 0.7276]], "relaxed_in": "r²SCAN", "starting_structure": "a guess, made by putting other elements into another crystal's structure, and relaxing or resizing it with learned potentials"}, "values": {"mean_charges_e": {"Ce": 1.9, "Ni": 0.35, "Si": 2.71, "S": -1.25}, "charges_of_unlike_sites_e": {"S1": -1.38, "S2": -1.14, "S3": -1.33}, "mean_basin_volumes_Å3": {"Ce": 19.8, "Ni": 12.8, "Si": 5.4, "S": 26.0}}, "ground_state": {"method": "r²SCAN", "program": "our DFT code", "energy_above_hull_meV_per_atom": 8, "magnetic_order": "ferrimagnetic", "kind_of_order_is_decided_in_this_method": false}, "notes_on_the_results": {"notes": ["The remaining notes are on the crystal's structure and ground state.", "The magnetic order is undecided, since a search that included doubled cells couldn't be completed, and an order in one may lie lower. Within the cell too, the lowest states are too close to rank with confidence.", "A distortion to a lower symmetry shifts atoms by up to 0.01 Å, which is averaged out in the structure that is given."]}, "run_times": {"this_property": ["Our DFT code, r²SCAN single point with Bader charges (24 atoms, 180 k-points, spin-polarised): 30 min on 32 vCPUs (Intel Xeon)."]}}